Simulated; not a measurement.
{"property": "local vibrational modes of a defect", "host": "SiGe, ordered as zinc blende (the real alloy is random)", "formula": "SiGe", "defect": "B on a site of Ge paired with P on a site of Si", "symbol": "B_Ge–P_Si", "charge": "0", "space_group_of_the_host": "F-43m", "series": ["Local modes of B on a site of Ge paired with another defect, in SiGe, ordered as zinc blende (the real alloy is random)", "Local modes of B_Ge–P_Si in SiGe, ordered as zinc blende (the real alloy is random), by charge", "Local modes of B_Ge–P_Si(0) across hosts"], "method": "Every value is calculated by DFT, and not measured, in the plane-wave PAW program VASP 6.6.1, and is in the meta-GGA r²SCAN unless it's under another method's name. The cell has 64 sites, on the lattice of r²SCAN in our DFT code, with a shifted 2×2×2 k-mesh, a cutoff of 500 eV and the PAW files B_GW, Ge_d, P_GW and Si. Each run began with a rough one in PBEsol. The form and spin that it starts from were the lowest at this charge in HSE06, in a search of many sites, shapes and spins in our DFT code, on an earlier build, in which this charge is stable for some Fermi levels. That leaves out states whose carrier spreads into the host's bands. Such a search misses a lower form in about 4% of cases. r²SCAN relaxed that start, and moved each light atom (B#2 and P#1) by ±0.02 Å along three axes. The other force constants began as the perfect supercell's in r²SCAN, with guessed springs for new bonds. Those that a local mode needs were then calculated, by further moves along it, until at least 95% of it lay along calculated moves. That analysis is by our own code. To compare methods, r²SCAN, the screened hybrid HSE06 and the GGAs PBEsol and RPBE were each set to relax the defect in a cell of 64 sites with one k-point, and to move it there along the highest of those modes, up to three (only the highest of a degenerate set), allowing for a small change in their shape. All keep that one lattice. Each method's own would change its values. There is no dispersion term, spin–orbit coupling, temperature or zero-point expansion of the lattice.", "lab_check": "For modes of heavier atoms, r²SCAN passed a check against 45 measured lines in semiconductors, with none in an oxide. It found no mode for one. Its harmonic values of the rest were 2.0% off on average and 9% at worst, and its changes between defects in one host were 8% off, with the right sign in 269 of the 270 that were over 3%. HSE06 was about 2% off, and PBEsol and RPBE 3 to 4% too low. Over both H and heavier atoms, 45 isotope shifts were 4.6% off. Most of the measured lines were read in abstracts, reviews and tables, and no mode in a gap of the host's bands was among them.", "known_error": "No larger cell was tried in this host. In silicon, a cell of this size with this k-mesh mostly gave wavenumbers up to 3% lower than one of 216 sites, and another structure for H beside Pt or Ag. Harder PAW files at 950 eV changed 115 defects' modes by 0.5% on average and 7% at most. Moving every atom changed three defects' by at most 0.2%. A mode near a band's edge can count as local in one cell and not in another, and one can be missed if it's weakly localised, above all in a gap, or if it lies mostly on a displaced neighbour. Under 1,000 cm⁻¹ HSE06's values, which come from its forces, are now and then rough. ", "definitions": "A local mode here lies outside the perfect crystal's phonon bands (over 1% above their top, or in a gap and 2.5% clear of them), and has at least 30% of its kinetic energy on the light atoms and their neighbours. The defect's other atoms may have modes of their own, which are given apart, and only where they were calculated and lie over 2% above the bands. The point group is that of the atoms within about 3 Å of the defect, to 0.05 Å. Modes that it makes degenerate are given as one, at their mean, since the cell's shape and its k-points can split them, and can lower the point group too. Wavenumbers are harmonic unless they're called anharmonic, and are for each element's commonest isotope. Whether a mode shows in infrared absorption or Raman scattering isn't calculated. A light atom's force constants and own wavenumbers are with every other atom held, along its three principal axes, and aren't lines of a spectrum. Its quartiles are those of the wavenumbers among which its kinetic energy along that axis is shared once all atoms move. Inside the host's bands these are rough, since they rest mostly on the perfect crystal's force constants, and are no sharp lines. A small v is a vacancy.", "notes": ["The perfect host's force constants were calculated with the PAW file Ge_d_GW in place of Ge_d."], "structure_in_r²SCAN": {"shape": "One P lies on a 4-fold site of Si, with 1 B at 2.09 Å and 3 Ge at 2.45 Å. One B lies on a 4-fold site of Ge, with 1 P at 2.09 Å and 3 Si at 2.12 Å. Those two atoms are 2.09 Å apart.", "point_group": "C3v", "atoms_Å": {"P#1": "0.000 0.000 0.000", "B#2": "-1.208 1.208 1.208", "Si#3": "-2.446 2.445 0.006", "Si#4": "-0.007 2.445 2.445", "Si#5": "-2.446 0.006 2.445", "Ge#6": "1.493 -1.493 1.239", "Ge#7": "1.493 1.239 -1.493", "Ge#8": "-1.239 -1.493 -1.493"}, "largest_force_left_eV/Å": 0.007}, "electrons_in_r²SCAN": {"net_spin_μB": 0, "least_gap_within_one_spin_at_the_k_point_eV": 1.25, "energies_of_other_net_spins_above_it_unrelaxed_with_64_sites_and_one_k_point_eV": {"2 μB": 1.17}}, "top_of_the_host's_phonon_bands_in_r²SCAN": "416 cm⁻¹, from the force constants of a perfect cell of 216 sites.", "local_modes": [{"r²SCAN_wavenumber_cm⁻¹": 582, "degeneracy": 2, "split_in_this_cell_into_cm⁻¹": [582, 582], "lies": "40% above the host's phonon bands", "shares_of_its_kinetic_energy": {"B#2": 0.81, "Si#3": 0.06, "Si#4": 0.06, "Si#5": 0.06}, "isotopes_in_r²SCAN": [{"change": "¹⁰B in place of ¹¹B at B#2", "wavenumber_cm⁻¹": 605, "shift_cm⁻¹": 23.2}], "by_method_with_64_sites_and_one_k_point_cm⁻¹": {"r²SCAN": 593, "HSE06": 610, "PBEsol": 591, "RPBE": 602}, "methods'_range_as_%_of_their_mean": 3.2}, {"r²SCAN_wavenumber_cm⁻¹": 518, "degeneracy": 1, "lies": "25% above the host's phonon bands", "shares_of_its_kinetic_energy": {"B#2": 0.77, "Si#5": 0.06, "Si#3": 0.06, "Si#4": 0.06, "P#1": 0.05}, "moves_for_a_longest_of_1": {"P#1": "0.08 -0.09 -0.09", "B#2": "-0.57 0.58 0.58", "Si#3": "0.12 -0.12 0.00", "Si#4": "0.00 -0.12 -0.12", "Si#5": "0.12 0.00 -0.12"}, "changes_of_bonds_with_those_moves": {"P#1–B#2": 1.15, "B#2–Si#5": -0.49, "B#2–Si#3": -0.48, "B#2–Si#4": -0.49}, "direction_of_B#2's_move": "0° from a ⟨111⟩ direction", "isotopes_in_r²SCAN": [{"change": "¹⁰B in place of ¹¹B at B#2", "wavenumber_cm⁻¹": 538, "shift_cm⁻¹": 19.7}], "by_method_with_64_sites_and_one_k_point_cm⁻¹": {"r²SCAN": 532, "HSE06": 550, "PBEsol": 546, "RPBE": 549}, "methods'_range_as_%_of_their_mean": 3.4}, {"r²SCAN_wavenumber_cm⁻¹": 326, "degeneracy": 2, "split_in_this_cell_into_cm⁻¹": [326, 326], "lies": "in the gap between the host's phonon bands, from 244 to 345 cm⁻¹", "shares_of_its_kinetic_energy": {"P#1": 0.47, "Si#5": 0.06, "Si#4": 0.06, "Si#3": 0.06}, "by_method_with_64_sites_and_one_k_point_cm⁻¹": {"r²SCAN": 329, "HSE06": 335, "PBEsol": 318, "RPBE": 324}, "methods'_range_as_%_of_their_mean": 5.0}, {"r²SCAN_wavenumber_cm⁻¹": 284, "degeneracy": 2, "split_in_this_cell_into_cm⁻¹": [284, 284], "lies": "in the gap between the host's phonon bands, from 244 to 345 cm⁻¹", "shares_of_its_kinetic_energy": {"P#1": 0.14, "Si#5": 0.13, "Si#3": 0.13, "Si#4": 0.13, "B#2": 0.12}, "isotopes_in_r²SCAN": [{"change": "¹⁰B in place of ¹¹B at B#2", "wavenumber_cm⁻¹": 285, "shift_cm⁻¹": 1.5}]}, {"r²SCAN_wavenumber_cm⁻¹": 272, "degeneracy": 1, "lies": "in the gap between the host's phonon bands, from 244 to 345 cm⁻¹", "shares_of_its_kinetic_energy": {"P#1": 0.38, "B#2": 0.11, "Ge#7": 0.05, "Ge#8": 0.05, "Ge#6": 0.05, "Si#4": 0.04, "Si#5": 0.04, "Si#3": 0.04}, "moves_for_a_longest_of_1": {"P#1": "-0.57 0.58 0.58", "B#2": "-0.51 0.52 0.53", "Si#3": "-0.25 0.24 0.05", "Si#4": "-0.03 0.25 0.26", "Si#5": "-0.25 0.04 0.25", "Ge#6": "0.15 -0.16 0.04", "Ge#7": "0.16 0.04 -0.16", "Ge#8": "-0.04 -0.16 -0.16"}, "changes_of_bonds_with_those_moves": {"P#1–B#2": -0.1, "P#1–Ge#7": 0.63, "P#1–Ge#6": 0.62, "P#1–Ge#8": 0.63}, "direction_of_P#1's_move": "0° from a ⟨111⟩ direction", "isotopes_in_r²SCAN": [{"change": "¹⁰B in place of ¹¹B at B#2", "wavenumber_cm⁻¹": 273, "shift_cm⁻¹": 1.3}]}], "light_atoms_in_r²SCAN": [{"atom": "B#2", "neighbours_Å": {"P#1": 2.092, "Si#5": 2.123, "Si#3": 2.123, "Si#4": 2.123}, "principal_axes": [{"axis": "-0.52 -0.80 0.28", "force_constant_eV/Å²": 11.7, "own_wavenumber_cm⁻¹": 537, "quartiles_cm⁻¹": [580, 580, 580]}, {"axis": "0.63 -0.14 0.77", "force_constant_eV/Å²": 11.7, "own_wavenumber_cm⁻¹": 537, "quartiles_cm⁻¹": [580, 580, 580]}, {"axis": "-0.58 0.58 0.58", "force_constant_eV/Å²": 9.11, "own_wavenumber_cm⁻¹": 474, "quartiles_cm⁻¹": [520, 520, 520]}]}, {"atom": "P#1", "neighbours_Å": {"B#2": 2.092, "Ge#7": 2.448, "Ge#6": 2.448, "Ge#8": 2.448}, "principal_axes": [{"axis": "-0.47 -0.82 0.34", "force_constant_eV/Å²": 11.3, "own_wavenumber_cm⁻¹": 315, "quartiles_cm⁻¹": [280, 330, 330]}, {"axis": "0.66 -0.07 0.75", "force_constant_eV/Å²": 11.2, "own_wavenumber_cm⁻¹": 314, "quartiles_cm⁻¹": [280, 330, 330]}, {"axis": "-0.58 0.57 0.58", "force_constant_eV/Å²": 10.5, "own_wavenumber_cm⁻¹": 303, "quartiles_cm⁻¹": [270, 270, 340]}]}], "bonds_by_method_with_64_sites_and_one_k_point_Å": {"P#1–B#2": {"r²SCAN": 2.091, "HSE06": 2.084, "PBEsol": 2.064, "RPBE": 2.07}}, "host_crystal": {"primitive_cell_Å": ["2.7734 -2.7734 0.0000", "-2.7734 0.0000 -2.7734", "2.7734 2.7734 0.0000"], "supercell_matrices": {"64 sites": [[2, 4, 2], [2, 0, 2], [2, 0, -2]]}}, "run_times": ["r²SCAN relaxation, force constants and local modes, in VASP, in the small cell, on a 2×2×2 k-mesh (64 atoms): 11,889 s on 32 vCPUs (Intel Xeon).", "r²SCAN relaxation and displacements, in VASP, in the small cell (64 atoms): 967 s on 16 vCPUs (AMD EPYC).", "HSE06 relaxation and displacements, in VASP, in the small cell (64 atoms): 1,648 s on 32 vCPUs (AMD EPYC).", "PBEsol relaxation and displacements, in VASP, in the small cell (64 atoms): 414 s on 16 vCPUs (AMD EPYC).", "RPBE relaxation and displacements, in VASP, in the small cell (64 atoms): 507 s on 16 vCPUs (AMD EPYC).", "r²SCAN single point at another spin, in VASP, in the small cell (64 atoms): 181 s on 16 vCPUs (AMD EPYC)."]}